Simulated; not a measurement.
{"property": "local vibrational modes of a defect", "host": "wurtzite ZnO", "formula": "ZnO", "defect": "Al on a site of Zn paired with Li on a site of Zn", "symbol": "Al_Zn–Li_Zn", "charge": "0", "space_group_of_the_host": "P6_3mc", "series": ["Local modes of Al on a site of Zn paired with another defect, in wurtzite ZnO", "Local modes of Al_Zn–Li_Zn in wurtzite ZnO, by charge", "Local modes of Al_Zn–Li_Zn(0) across hosts"], "method": "Every value is calculated by DFT, and not measured, in the plane-wave PAW program VASP 6.6.1, and is in the meta-GGA r²SCAN unless it's under another method's name. The cell has 72 sites, on the lattice of r²SCAN in our DFT code, with one mean-value k-point, a cutoff of 500 eV and the PAW files Al, Li_sv_GW, O_GW_new and Zn_GW. Each run began with a rough one in PBEsol. The form and spin that it starts from were the lowest at this charge in HSE06, in a search of many sites, shapes and spins in our DFT code, on an earlier build, in which this charge is stable for some Fermi levels. That leaves out states whose carrier spreads into the host's bands. Such a search misses a lower form in about 4% of cases. r²SCAN relaxed that start, and moved each light atom (Al#1 and Li#2) by ±0.02 Å along three axes. The other force constants began as the perfect supercell's in r²SCAN, with guessed springs for new bonds. Those that a local mode needs were then calculated, by further moves along it, until at least 95% of it lay along calculated moves. That analysis is by our own code. To compare methods, the screened hybrid HSE06 and the GGAs PBEsol and RPBE were each set to relax the defect in that cell, and to move it there along the highest of those modes, up to three (only the highest of a degenerate set), allowing for a small change in their shape. All keep that one lattice. Each method's own would change its values. There is no dispersion term, spin–orbit coupling, temperature or zero-point expansion of the lattice.", "lab_check": "For modes of heavier atoms, r²SCAN passed a check against 45 measured lines in semiconductors, with none in an oxide. It found no mode for one. Its harmonic values of the rest were 2.0% off on average and 9% at worst, and its changes between defects in one host were 8% off, with the right sign in 269 of the 270 that were over 3%. HSE06 was about 2% off, and PBEsol and RPBE 3 to 4% too low. Over both H and heavier atoms, 45 isotope shifts were 4.6% off. Most of the measured lines were read in abstracts, reviews and tables, and no mode in a gap of the host's bands was among them.", "known_error": "In 95 defects in oxides, nitrides and other crystals with wide gaps, a cell of about twice this size changed local modes by 0.5% on average and 2.6% at most, but for one that relaxed otherwise. A 2×2×2 k-mesh changed those of about 120 defects by 0.2% on average and 3% at most. Harder PAW files at 950 eV changed 115 defects' modes by 0.5% on average and 7% at most. Moving every atom changed three defects' by at most 0.2%. A mode near a band's edge can count as local in one cell and not in another, and one can be missed if it's weakly localised, above all in a gap, or if it lies mostly on a displaced neighbour. Under 1,000 cm⁻¹ HSE06's values, which come from its forces, are now and then rough. ", "definitions": "A local mode here lies outside the perfect crystal's phonon bands (over 1% above their top, or in a gap and 2.5% clear of them), and has at least 30% of its kinetic energy on the light atoms and their neighbours. The defect's other atoms may have modes of their own, which are given apart, and only where they were calculated and lie over 2% above the bands. The point group is that of the atoms within about 3 Å of the defect, to 0.05 Å. Modes that it makes degenerate are given as one, at their mean, since the cell's shape and its k-points can split them, and can lower the point group too. Wavenumbers are harmonic unless they're called anharmonic, and are for each element's commonest isotope. Whether a mode shows in infrared absorption or Raman scattering isn't calculated. A light atom's force constants and own wavenumbers are with every other atom held, along its three principal axes, and aren't lines of a spectrum. Its quartiles are those of the wavenumbers among which its kinetic energy along that axis is shared once all atoms move. Inside the host's bands these are rough, since they rest mostly on the perfect crystal's force constants, and are no sharp lines. A small v is a vacancy.", "structure_in_r²SCAN": {"shape": "One Al lies on a 4-fold site of Zn, with 4 O at 1.76 to 1.80 Å. One Li lies on a 4-fold site of Zn, with 4 O at 1.94 to 2.09 Å. Those two atoms are 3.20 Å apart.", "point_group": "Cs", "atoms_Å": {"Al#1": "0.000 0.000 0.000", "Li#2": "1.600 -0.924 -2.614", "O#3": "1.458 -0.837 -0.532", "O#4": "-0.013 1.707 -0.555", "O#5": "-1.485 -0.844 -0.554", "O#6": "-0.025 0.017 1.803", "O#7": "-0.003 0.000 -3.208", "O#8": "1.604 -2.785 -3.211", "O#9": "3.215 -0.003 -3.221", "Zn#10": "1.612 2.808 0.009", "Zn#11": "3.210 1.835 -2.623", "Zn#12": "0.015 -0.004 -5.144"}, "largest_force_left_eV/Å": 0.003}, "electrons_in_r²SCAN": {"net_spin_μB": 0, "least_gap_within_one_spin_at_the_k_point_eV": 2.38, "energies_of_other_net_spins_above_it_unrelaxed_eV": {"2 μB": 2.36}}, "top_of_the_host's_phonon_bands_in_r²SCAN": "584 cm⁻¹, from the force constants of a perfect cell of 140 sites. Those lack the long-range field of the longest longitudinal optical waves, which may lie higher, or in a gap. Without that field a gap among the optical bands can also close, and a mode in it then isn't listed.", "local_modes": [{"r²SCAN_wavenumber_cm⁻¹": 740, "degeneracy": 1, "lies": "27% above the host's phonon bands", "motion": "It mainly stretches O#3–Al#1.", "shares_of_its_kinetic_energy": {"O#3": 0.56, "Al#1": 0.38}, "moves_for_a_longest_of_1": {"Al#1": "-0.54 0.30 0.13", "Li#2": "-0.07 0.04 -0.07", "O#3": "0.84 -0.49 -0.23", "O#4": "0.03 -0.14 0.04", "O#5": "0.14 0.05 0.04", "O#6": "0.04 -0.02 -0.04", "O#8": "0.02 0.01 0.05"}, "changes_of_bonds_with_those_moves": {"Al#1–O#3": 1.63, "Al#1–O#4": -0.4, "Al#1–O#5": -0.41, "Al#1–O#6": -0.18, "Li#2–O#7": -0.12, "Li#2–O#3": -0.24}, "direction_of_Al#1's_move": "78° from the c axis", "isotopes_in_r²SCAN": [{"change": "¹⁸O in place of ¹⁶O at O#3", "wavenumber_cm⁻¹": 718, "shift_cm⁻¹": -21.6}], "by_method_cm⁻¹": {"r²SCAN": 740, "HSE06": 744, "PBEsol": 713, "RPBE": 735}, "methods'_range_as_%_of_their_mean": 4.3}, {"r²SCAN_wavenumber_cm⁻¹": 687, "degeneracy": 1, "lies": "18% above the host's phonon bands", "shares_of_its_kinetic_energy": {"Al#1": 0.39, "O#4": 0.28, "O#5": 0.26}, "moves_for_a_longest_of_1": {"Al#1": "-0.45 -0.80 0.00", "O#3": "0.03 0.06 0.00", "O#4": "0.02 0.96 -0.28", "O#5": "0.80 0.49 0.27", "O#6": "0.04 0.06 0.01", "O#7": "0.08 0.13 0.00"}, "changes_of_bonds_with_those_moves": {"Al#1–O#4": 1.76, "Al#1–O#5": -1.72}, "direction_of_Al#1's_move": "90° from the c axis", "by_method_cm⁻¹": {"r²SCAN": 687, "HSE06": 690, "PBEsol": 661, "RPBE": 687}, "methods'_range_as_%_of_their_mean": 4.2}, {"r²SCAN_wavenumber_cm⁻¹": 669, "degeneracy": 1, "lies": "15% above the host's phonon bands", "motion": "It mainly stretches O#6–Al#1.", "shares_of_its_kinetic_energy": {"Al#1": 0.35, "O#6": 0.28, "O#5": 0.14, "O#4": 0.14}, "moves_for_a_longest_of_1": {"Al#1": "-0.21 0.12 -0.83", "Li#2": "-0.05 0.03 0.02", "O#3": "-0.21 0.12 0.08", "O#4": "0.03 -0.66 0.25", "O#5": "0.59 0.31 0.25", "O#6": "-0.02 0.01 1.00", "O#7": "0.03 -0.02 -0.11"}, "changes_of_bonds_with_those_moves": {"Al#1–O#3": -0.27, "Al#1–O#4": -1.08, "Al#1–O#5": -1.09, "Al#1–O#6": 1.83}, "direction_of_Al#1's_move": "16° from the c axis", "by_method_cm⁻¹": {"r²SCAN": 669, "HSE06": 671, "PBEsol": 644, "RPBE": 667}, "methods'_range_as_%_of_their_mean": 4.0}, {"r²SCAN_wavenumber_cm⁻¹": 657, "degeneracy": 1, "lies": "13% above the host's phonon bands", "motion": "It's mostly a motion of other atoms, with under a tenth of its kinetic energy on Al#1 and Li#2.", "shares_of_its_kinetic_energy": {"O#6": 0.36, "O#5": 0.23, "O#4": 0.22, "O#3": 0.1, "Al#1": 0.04}, "moves_for_a_longest_of_1": {"Al#1": "0.16 -0.08 -0.19", "Li#2": "-0.11 0.07 0.16", "O#3": "0.45 -0.27 -0.07", "O#4": "-0.03 0.76 -0.20", "O#5": "-0.68 -0.37 -0.20", "O#6": "-0.05 0.03 1.00", "O#7": "0.01 -0.02 -0.18", "O#8": "0.03 -0.02 -0.05", "O#9": "0.03 -0.02 -0.05"}, "changes_of_bonds_with_those_moves": {"Al#1–O#3": 0.29, "Al#1–O#4": 0.81, "Al#1–O#5": 0.83, "Al#1–O#6": 1.19, "Li#2–O#8": 0.15, "Li#2–O#9": 0.14, "Li#2–O#3": -0.28}}, {"r²SCAN_wavenumber_cm⁻¹": 366, "degeneracy": 1, "lies": "in the gap between the host's phonon bands, from 269 to 379 cm⁻¹", "shares_of_its_kinetic_energy": {"Li#2": 0.56, "O#8": 0.11, "O#9": 0.05, "O#5": 0.03}, "moves_for_a_longest_of_1": {"Al#1": "-0.06 0.05 0.05", "Li#2": "0.10 -0.13 -0.99", "O#3": "-0.07 0.03 0.01", "O#4": "-0.11 0.05 0.03", "O#5": "-0.10 0.09 0.05", "O#6": "-0.04 0.02 0.07", "O#8": "0.01 -0.24 -0.15", "O#9": "0.14 0.07 -0.12"}, "changes_of_bonds_with_those_moves": {"Li#2–O#7": -0.18, "Li#2–O#8": -0.14, "Li#2–O#9": -0.14, "Li#2–O#3": 1.01}, "direction_of_Li#2's_move": "9° from the c axis", "isotopes_in_r²SCAN": [{"change": "⁶Li in place of ⁷Li at Li#2", "no_value": "It then mixes with other modes, or no longer counts as local."}, {"change": "¹⁸O in place of ¹⁶O at O#8", "wavenumber_cm⁻¹": 364, "shift_cm⁻¹": -1.7}]}, {"r²SCAN_wavenumber_cm⁻¹": 359, "degeneracy": 1, "lies": "in the gap between the host's phonon bands, from 269 to 379 cm⁻¹", "shares_of_its_kinetic_energy": {"O#7": 0.21, "Li#2": 0.21, "O#3": 0.07, "Zn#12": 0.07, "O#5": 0.06, "O#4": 0.06, "O#9": 0.04, "O#8": 0.04, "O#6": 0.03}, "moves_for_a_longest_of_1": {"Al#1": "0.10 -0.07 -0.02", "Li#2": "-0.54 0.25 -0.80", "O#3": "0.14 -0.08 0.35", "O#4": "0.17 -0.14 -0.29", "O#5": "0.19 -0.07 -0.31", "O#6": "-0.20 0.11 -0.06", "O#7": "-0.52 0.29 -0.31", "O#8": "-0.05 0.27 0.07", "O#9": "-0.28 -0.10 0.08", "Zn#12": "0.04 -0.02 0.18"}, "changes_of_bonds_with_those_moves": {"Li#2–O#7": -0.15, "Li#2–O#8": -0.28, "Li#2–O#9": -0.23, "Li#2–O#3": 1.09}, "direction_of_Li#2's_move": "36° from the c axis", "isotopes_in_r²SCAN": [{"change": "⁶Li in place of ⁷Li at Li#2", "wavenumber_cm⁻¹": 362, "shift_cm⁻¹": 3.1}, {"change": "¹⁸O in place of ¹⁶O at O#7", "wavenumber_cm⁻¹": 355, "shift_cm⁻¹": -3.6}]}, {"r²SCAN_wavenumber_cm⁻¹": 351, "degeneracy": 1, "lies": "in the gap between the host's phonon bands, from 269 to 379 cm⁻¹", "shares_of_its_kinetic_energy": {"O#9": 0.24, "O#8": 0.22, "Li#2": 0.13, "Zn#11": 0.06}, "moves_for_a_longest_of_1": {"Al#1": "0.10 0.04 -0.03", "Li#2": "-0.42 -0.88 0.21", "O#3": "0.03 -0.14 0.13", "O#4": "0.14 0.00 -0.13", "O#5": "0.06 0.06 0.02", "O#7": "0.06 -0.12 0.04", "O#8": "-0.04 -0.80 -0.29", "O#9": "-0.70 -0.46 0.33", "Zn#11": "0.05 0.22 0.04"}, "isotopes_in_r²SCAN": [{"change": "⁶Li in place of ⁷Li at Li#2", "wavenumber_cm⁻¹": 354, "shift_cm⁻¹": 2.9}]}, {"r²SCAN_wavenumber_cm⁻¹": 346, "degeneracy": 1, "lies": "in the gap between the host's phonon bands, from 269 to 379 cm⁻¹", "shares_of_its_kinetic_energy": {"O#3": 0.33, "O#7": 0.13, "O#5": 0.07, "Li#2": 0.07, "O#4": 0.05, "Al#1": 0.04, "O#6": 0.03, "Zn#12": 0.03, "O#9": 0.02}, "moves_for_a_longest_of_1": {"Al#1": "0.13 -0.09 -0.21", "Li#2": "0.60 -0.18 -0.26", "O#3": "0.39 -0.18 0.90", "O#4": "0.22 -0.13 -0.30", "O#5": "0.25 -0.19 -0.34", "O#6": "-0.20 0.10 -0.17", "O#7": "0.52 -0.29 0.19", "O#8": "0.05 0.00 0.01", "O#9": "0.23 0.08 -0.07", "Zn#11": "-0.01 -0.06 -0.01", "Zn#12": "-0.02 0.01 -0.14"}, "changes_of_bonds_with_those_moves": {"Li#2–O#7": -0.13, "Li#2–O#8": -0.26, "Li#2–O#9": -0.24, "Li#2–O#3": 1.18}, "isotopes_in_r²SCAN": [{"change": "⁶Li in place of ⁷Li at Li#2", "wavenumber_cm⁻¹": 348, "shift_cm⁻¹": 1.2}, {"change": "¹⁸O in place of ¹⁶O at O#3", "wavenumber_cm⁻¹": 339, "shift_cm⁻¹": -7.4}]}, {"r²SCAN_wavenumber_cm⁻¹": 312, "degeneracy": 1, "lies": "in the gap between the host's phonon bands, from 269 to 379 cm⁻¹", "shares_of_its_kinetic_energy": {"Al#1": 0.31, "O#5": 0.14, "O#4": 0.13, "Zn#10": 0.07, "O#6": 0.06, "O#3": 0.03}, "moves_for_a_longest_of_1": {"Al#1": "0.55 0.84 0.04", "Li#2": "0.02 0.05 -0.02", "O#3": "0.23 0.30 0.00", "O#4": "0.36 0.73 -0.13", "O#5": "0.53 0.66 0.19", "O#6": "0.31 0.46 0.04", "O#8": "-0.02 0.08 0.06", "O#9": "0.04 0.01 -0.04", "Zn#10": "-0.20 -0.21 -0.04", "Zn#12": "-0.04 -0.08 0.00"}, "direction_of_Al#1's_move": "88° from the c axis"}, {"r²SCAN_wavenumber_cm⁻¹": 309, "degeneracy": 1, "lies": "in the gap between the host's phonon bands, from 269 to 379 cm⁻¹", "shares_of_its_kinetic_energy": {"Al#1": 0.29, "O#6": 0.11, "O#4": 0.11, "O#5": 0.1, "O#3": 0.05}, "moves_for_a_longest_of_1": {"Al#1": "0.66 -0.47 0.58", "Li#2": "0.01 -0.01 -0.43", "O#3": "0.44 -0.27 -0.19", "O#4": "0.32 -0.45 0.57", "O#5": "0.50 -0.19 0.54", "O#6": "0.49 -0.33 0.53", "O#7": "-0.06 0.03 0.04", "Zn#11": "-0.04 -0.01 -0.04", "Zn#12": "-0.06 0.04 0.05"}, "changes_of_bonds_with_those_moves": {"Li#2–O#8": -0.14, "Li#2–O#9": -0.1, "Li#2–O#3": 0.2}, "direction_of_Al#1's_move": "55° from the c axis"}], "light_atoms_in_r²SCAN": [{"atom": "Al#1", "neighbours_Å": {"O#3": 1.764, "O#4": 1.795, "O#5": 1.796, "O#6": 1.803}, "principal_axes": [{"axis": "-0.86 0.49 0.13", "force_constant_eV/Å²": 27.9, "own_wavenumber_cm⁻¹": 530, "quartiles_cm⁻¹": [270, 430, 740]}, {"axis": "0.49 0.87 0.00", "force_constant_eV/Å²": 24.7, "own_wavenumber_cm⁻¹": 499, "quartiles_cm⁻¹": [310, 410, 690]}, {"axis": "0.11 -0.06 0.99", "force_constant_eV/Å²": 22.4, "own_wavenumber_cm⁻¹": 475, "quartiles_cm⁻¹": [260, 410, 670]}]}, {"atom": "Li#2", "neighbours_Å": {"O#7": 1.944, "O#8": 1.955, "O#9": 1.956, "O#3": 2.088}, "principal_axes": [{"axis": "-0.88 0.48 -0.02", "force_constant_eV/Å²": 5.51, "own_wavenumber_cm⁻¹": 462, "quartiles_cm⁻¹": [450, 480, 490]}, {"axis": "0.48 0.88 -0.02", "force_constant_eV/Å²": 5.27, "own_wavenumber_cm⁻¹": 452, "quartiles_cm⁻¹": [440, 460, 480]}, {"axis": "-0.01 0.02 1.00", "force_constant_eV/Å²": 3.64, "own_wavenumber_cm⁻¹": 376, "quartiles_cm⁻¹": [370, 370, 370]}]}], "bonds_by_method_Å": {"mean from Al#1 to O#3, O#4, O#5 and O#6": {"r²SCAN": 1.79, "HSE06": 1.788, "PBEsol": 1.801, "RPBE": 1.791}, "mean from Li#2 to O#7, O#8 and O#9": {"r²SCAN": 1.951, "HSE06": 1.948, "PBEsol": 1.955, "RPBE": 1.916}}, "host_crystal": {"primitive_cell_Å": ["3.2354 0.0000 0.0000", "-1.6177 2.8020 0.0000", "0.0000 0.0000 5.2115"], "supercell_matrices": {"72 sites": [[-1, -3, -1], [1, 3, -1], [3, 0, -1]]}}, "run_times": ["r²SCAN relaxation, force constants and local modes, in VASP, in the small cell (72 atoms): 15,726 s on 16 vCPUs (AMD EPYC).", "HSE06 relaxation and displacements, in VASP, in the small cell (72 atoms): 3,256 s on 32 vCPUs (AMD EPYC).", "PBEsol relaxation and displacements, in VASP, in the small cell (72 atoms): 884 s on 16 vCPUs (Intel Xeon).", "RPBE relaxation and displacements, in VASP, in the small cell (72 atoms): 1,060 s on 16 vCPUs (Intel Xeon).", "r²SCAN single point at another spin, in VASP, in the small cell (72 atoms): 303 s on 16 vCPUs (AMD EPYC)."]}